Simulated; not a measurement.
{"material": "P2₁/m TiS₃(001) on P4₂/mnm MgF₂(100)", "family": "junctions of semiconductors and insulators", "design": {"substrate": "MgF2", "film": "TiS3", "fit": 1}, "method": "One abrupt interface between two stoichiometric slabs in vacuum, at 0 K, with the film strained to the substrate. Each crystal was relaxed beforehand in r²SCAN+rVV10 in VASP. The learned potential PET-MAD ranked its faces and endings, and with D3 chose the arrangement, and but for a ferromagnet set the film's thinning and inner displacements and each slab's far face, which DFT holds as they are. r²SCAN+rVV10 in our DFT code (PAW, 480 eV, dipole correction) relaxed up to 6 Å on each side of the interface, and the same atoms of each slab alone, for up to three pairs of endings. The values are those of the pair with the highest work of separation less what its two cuts cost in the potential. Band edges are those of the unstrained bulk crystals in HSE06, plus any spin–orbit shift from r²SCAN in VASP, lined up by the atoms' potentials in each slab's middle, and followed to the interface along any field there.", "check_against_measurements": {"summary": "The valence offsets were compared with published measurements on 103 pairs, whatever face was measured, and the conduction offsets on 40, many of them derived from measured gaps. They were 0.91 and 0.93 eV off (root mean square). Half of the valence offsets were within 0.38 eV, but 19 missed by over 1 eV, and the worst by 3.9 eV. Sorted afterwards, those with a face that is said to be made neutral by a partly filled plane, or with a warning of a field, did no better than predicting no change, and those with a gap of over 6 eV were about 1.2 eV off. The work and the dipole are unchecked. About a fifth of the library was added after this comparison: most of its magnets, ordered alloys and semimetals, every crystal of over 24 atoms, and those with Pr, Nd or a noble gas.", "properties": {"valence offset": {"bar": "missed, with a mean error in a change of 0.92 eV, against a bar of 0.35 and 1.76 for predicting no change", "least_change_taken_as_resolved": "0.95 eV"}, "conduction offset": {"bar": "missed, with a mean error in a change of 0.70 eV, against a bar of 0.35 and 1.42 for predicting no change", "least_change_taken_as_resolved": "0.95 eV"}}}, "warnings": ["Nothing tests whether the two crystals would react, or whether this interface could be grown. Other faces, endings or oxygen contents can give very different values."], "substrate": {"formula": "MgF2", "space_group": "P4_2/mnm", "lattice_lengths_A": [4.586, 4.586, 3.027], "face": "(100)", "cells_in_the_ending": 1, "outer_planes_before_relaxing": "F, Mg at 0.9 Å, F at 1.8 Å, F at 2.3 Å", "hse06_gap_eV": 9.63, "spin_orbit_coupling_included": false, "bare_ionisation_energy_eV": 11.62, "bare_electron_affinity_eV": 1.98}, "film": {"formula": "TiS3", "space_group": "P2_1/m", "lattice_lengths_A": [4.988, 3.403, 8.81], "face": "(001)", "cells_in_the_ending": 1, "outer_planes_before_relaxing": "S₂, Ti at 1.5 Å, S at 2.4 Å", "hse06_gap_eV": 1.09, "spin_orbit_coupling_included": false, "bare_ionisation_energy_eV": 5.76, "bare_electron_affinity_eV": 4.67}, "fit": "5 cells of TiS₃(001) on 6 of MgF₂(100), with [110] along [001], in 83.3 Å² and 264 atoms; the film is strained by +1.3% and −3.1% in the plane and +1.2% along its normal", "values": {"valence_offset_eV": 5.86, "conduction_offset_eV": -2.69, "work_of_separation_J_per_m2": 0.19, "shortest_distance_across_A": 3.05, "interface_dipole_eV": 0.0, "alignment": "straddling (type I), with the lower conduction edge in TiS₃ and the higher valence edge in TiS₃"}, "standard_errors": {}, "definitions": {"valence_offset_eV": "The film's valence edge less the substrate's.", "conduction_offset_eV": "The film's conduction edge less the substrate's.", "work_of_separation_J_per_m2": "The energy to part the interface into two relaxed slabs, with the film still strained.", "shortest_distance_across_A": "The shortest distance between an atom of the substrate and one of the film.", "interface_dipole_eV": "How far joining raises the film's levels against the substrate's, from where a common vacuum level puts them."}, "search": ["the learned potential PET-MAD, with D3's dispersion, relaxed 32 placings, and has a work of separation of 0.21 J/m² for this one", "MgF₂ ends, before relaxing and in one cell of its face, in F, Mg at 0.9 Å, F at 1.8 Å, F at 2.3 Å", "TiS₃ ends, before relaxing and in one cell of its face, in S₂, Ti at 1.5 Å, S at 2.4 Å"], "other_endings": [], "bonding": "shortest distance across 3.05 Å (S–F, the film's atom first); contacts within 1.17 times their covalent radii and 0.7 Å of both atoms' shortest: none", "structure": {"cell_A": [[-6.053, 0.0, 0.0], [-3.027, -13.759, 0.0], [0.0, 0.0, 57.6]], "symbols": "F Mg F F Mg F F Mg F F Mg F F Mg F F Mg F F Mg F F Mg F F Mg F F Mg F F Mg F F Mg F F Mg F F Mg F F Mg F F Mg F F Mg F F Mg F F Mg F F Mg F F Mg F F Mg F F Mg F F Mg F F Mg F F Mg F F Mg F F Mg F F Mg F F Mg F F Mg F F Mg F F Mg F F Mg F F Mg F F Mg F F Mg F F Mg F F Mg F F Mg F F Mg F F Mg F F Mg F F Mg F F Mg F F Mg F F Mg F F Mg F S S Ti S S Ti S S S S Ti S S Ti S S S S Ti S S Ti S S S S Ti S S Ti S S S S Ti S S Ti S S S S Ti S S Ti S S S S Ti S S Ti S S S S Ti S S Ti S S S S Ti S S Ti S S S S Ti S S Ti S S S S Ti S S Ti S S S S Ti S S Ti S S S S Ti S S Ti S S S S Ti S S Ti S S S S Ti S S Ti S S", "substrate_atoms": 144, "positions_from_the_learned_potential_A": [[-6.05, -7.53, 6.66], [-4.54, -6.94, 7.64], [-6.05, -5.86, 8.49], [-4.54, -8.22, 9.1], [-6.05, -9.17, 9.98], [-4.54, -5.51, 10.86], [-6.05, -7.8, 11.39], [-4.54, -6.88, 12.29], [-6.05, -5.97, 13.19], [-4.54, -8.27, 13.67], [-6.05, -9.17, 14.58], [-4.54, -5.49, 15.48], [-6.05, -7.78, 15.97], [-4.54, -6.88, 16.87], [-6.05, -5.97, 17.78], [-4.54, -8.27, 18.26], [-6.05, -9.17, 19.17], [-4.54, -5.5, 20.07], [-6.05, -7.81, 20.6], [-4.54, -6.87, 21.47], [-6.06, -5.93, 22.35], [-4.55, -8.15, 22.97], [-6.06, -9.22, 23.79], [-4.54, -5.34, 24.73], [-6.05, -2.95, 6.66], [-4.54, -2.35, 7.64], [-6.05, -1.28, 8.49], [-4.54, -3.63, 9.1], [-6.05, -4.58, 9.98], [-4.54, -0.93, 10.86], [-6.05, -3.21, 11.39], [-4.54, -2.29, 12.29], [-6.05, -1.39, 13.19], [-4.54, -3.68, 13.67], [-6.05, -4.59, 14.58], [-4.54, -0.9, 15.48], [-6.05, -3.2, 15.97], [-4.54, -2.29, 16.87], [-6.05, -1.39, 17.78], [-4.54, -3.68, 18.26], [-6.05, -4.59, 19.17], [-4.54, -0.92, 20.08], [-6.05, -3.23, 20.6], [-4.54, -2.29, 21.48], [-6.06, -1.34, 22.36], [-4.54, -3.55, 23.0], [-6.05, -4.64, 23.8], [-4.54, -0.72, 24.75], [-3.03, -7.53, 6.66], [-7.57, -6.94, 7.64], [-3.03, -5.86, 8.49], [-7.57, -8.22, 9.1], [-3.03, -9.17, 9.98], [-1.51, -5.51, 10.86], [-3.03, -7.8, 11.39], [-1.51, -6.88, 12.29], [-3.03, -5.97, 13.19], [-7.57, -8.27, 13.67], [-3.03, -9.17, 14.58], [-1.51, -5.49, 15.48], [-3.03, -7.78, 15.97], [-1.51, -6.88, 16.87], [-3.03, -5.97, 17.78], [-7.57, -8.27, 18.26], [-3.03, -9.17, 19.17], [-1.51, -5.5, 20.07], [-3.03, -7.81, 20.6], [-1.52, -6.88, 21.46], [-3.02, -5.92, 22.35], [-7.57, -8.14, 22.97], [-3.04, -9.22, 23.79], [-1.51, -5.19, 24.83], [-3.03, -2.95, 6.66], [-1.51, -2.35, 7.64], [-3.03, -1.28, 8.49], [-1.51, -3.63, 9.1], [-3.03, -4.58, 9.98], [-1.51, -0.93, 10.86], [-3.03, -3.21, 11.39], [-1.51, -2.29, 12.29], [-3.03, -1.39, 13.19], [-1.51, -3.68, 13.67], [-3.03, -4.59, 14.58], [-1.51, -0.9, 15.48], [-3.03, -3.2, 15.97], [-1.51, -2.29, 16.87], [-3.03, -1.39, 17.78], [-1.51, -3.68, 18.26], [-3.03, -4.59, 19.17], [-1.51, -0.92, 20.07], [-3.03, -3.23, 20.6], [-1.51, -2.29, 21.46], [-3.02, -1.34, 22.36], [-1.51, -3.57, 22.96], [-3.02, -4.64, 23.8], [-1.52, -0.63, 24.81], [-6.05, -12.12, 6.66], [-4.54, -11.52, 7.64], [-6.05, -10.45, 8.49], [-4.54, -12.81, 9.1], [-6.05, -13.76, 9.98], [-4.54, -10.1, 10.86], [-6.05, -12.38, 11.39], [-4.54, -11.47, 12.29], [-6.05, -10.56, 13.19], [-4.54, -12.85, 13.67], [-3.03, 0.0, 14.58], [-4.54, -10.08, 15.48], [-6.05, -12.37, 15.97], [-4.54, -11.47, 16.87], [-6.05, -10.56, 17.78], [-4.54, -12.85, 18.26], [-3.03, 0.0, 19.17], [-4.54, -10.09, 20.07], [-6.06, -12.4, 20.6], [-4.54, -11.46, 21.47], [-6.05, -10.51, 22.35], [-4.54, -12.74, 22.97], [-3.03, -0.05, 23.8], [-4.55, -9.85, 24.78], [-3.03, -12.12, 6.66], [-7.57, -11.52, 7.64], [-3.03, -10.45, 8.49], [-7.57, -12.81, 9.1], [-3.03, -13.76, 9.98], [-7.57, -10.1, 10.86], [-3.03, -12.38, 11.39], [-7.57, -11.47, 12.29], [-3.03, -10.56, 13.19], [-7.57, -12.85, 13.67], [0.0, 0.0, 14.58], [-7.57, -10.08, 15.48], [-3.03, -12.37, 15.97], [-7.57, -11.47, 16.87], [-3.03, -10.56, 17.78], [-7.57, -12.85, 18.26], [0.0, 0.0, 19.17], [-7.57, -10.09, 20.07], [-3.03, -12.4, 20.6], [-7.57, -11.46, 21.47], [-3.03, -10.51, 22.35], [-7.57, -12.73, 22.99], [-6.06, -0.05, 23.8], [-7.58, -9.83, 24.76], [-5.68, -11.13, 50.94], [-3.15, -9.5, 50.94], [-7.44, -10.32, 49.42], [-3.51, -11.69, 48.54], [-2.29, -8.94, 47.63], [-4.41, -10.32, 46.76], [-2.66, -11.12, 45.24], [-4.34, -12.26, 45.22], [-2.42, -8.99, 42.13], [-4.1, -10.14, 42.12], [-8.4, -10.94, 40.6], [-4.47, -12.32, 39.71], [-3.26, -9.57, 38.8], [-5.38, -10.94, 37.92], [-3.63, -11.74, 36.4], [-7.12, -10.14, 36.38], [-3.39, -9.61, 33.3], [-5.07, -10.77, 33.28], [-3.32, -11.57, 31.76], [-7.25, -10.19, 30.89], [-4.22, -10.19, 29.98], [-2.12, -8.82, 29.1], [-4.58, -12.38, 27.58], [-8.1, -10.76, 27.61], [-0.84, -0.13, 50.94], [-7.38, -12.25, 50.94], [-5.63, -13.07, 49.42], [-4.72, -0.69, 48.54], [-6.53, -11.69, 47.63], [-8.65, -13.07, 46.76], [-3.87, -0.11, 45.24], [-5.55, -1.26, 45.22], [-6.66, -11.74, 42.13], [-8.34, -12.89, 42.12], [-6.59, -13.69, 40.6], [-5.68, -1.31, 39.71], [-7.5, -12.32, 38.8], [-3.56, -13.7, 37.92], [-4.84, -0.74, 36.4], [-5.31, -12.89, 36.38], [-7.63, -12.37, 33.3], [-3.25, -13.52, 33.28], [-4.53, -0.56, 31.76], [-5.43, -12.95, 30.89], [-8.46, -12.95, 29.98], [-6.34, -11.57, 29.11], [-5.8, -1.37, 27.6], [-6.29, -13.5, 27.57], [-5.08, -2.88, 50.94], [-2.54, -1.25, 50.94], [-0.79, -2.06, 49.42], [-2.9, -3.44, 48.54], [-1.69, -0.69, 47.63], [-3.81, -2.06, 46.76], [-2.05, -2.86, 45.24], [-3.74, -4.01, 45.22], [-1.82, -0.73, 42.13], [-3.5, -1.88, 42.12], [-1.75, -2.68, 40.6], [-3.87, -4.06, 39.71], [-2.66, -1.31, 38.8], [-4.77, -2.69, 37.92], [-3.02, -3.49, 36.4], [-0.47, -1.88, 36.38], [-2.78, -1.36, 33.3], [-4.46, -2.51, 33.28], [-2.71, -3.31, 31.76], [-0.6, -1.94, 30.89], [-3.62, -1.94, 29.98], [-1.51, -0.57, 29.09], [-3.98, -4.12, 27.59], [-1.44, -2.5, 27.56], [-3.26, -5.63, 50.94], [-6.78, -4.0, 50.94], [-5.02, -4.82, 49.42], [-7.14, -6.19, 48.54], [-5.93, -3.44, 47.63], [-1.99, -4.81, 46.76], [-6.29, -5.61, 45.24], [-1.92, -6.76, 45.22], [-6.05, -3.48, 42.13], [-1.68, -4.64, 42.12], [-5.98, -5.44, 40.6], [-2.05, -6.82, 39.71], [-6.89, -4.06, 38.8], [-2.96, -5.44, 37.92], [-7.26, -6.24, 36.4], [-4.7, -4.64, 36.38], [-0.97, -4.11, 33.3], [-2.65, -5.26, 33.28], [-6.95, -6.06, 31.76], [-4.83, -4.69, 30.89], [-1.8, -4.69, 29.98], [-5.74, -3.31, 29.11], [-2.16, -6.88, 27.59], [-5.69, -5.24, 27.61], [-7.5, -8.38, 50.94], [-4.96, -6.75, 50.94], [-3.21, -7.57, 49.42], [-5.32, -8.94, 48.54], [-4.11, -6.19, 47.63], [-6.23, -7.56, 46.76], [-4.48, -8.36, 45.24], [-6.16, -9.51, 45.22], [-4.24, -6.24, 42.13], [-5.92, -7.39, 42.12], [-4.17, -8.19, 40.6], [-6.29, -9.57, 39.71], [-5.08, -6.81, 38.8], [-7.2, -8.19, 37.92], [-5.44, -8.99, 36.4], [-2.89, -7.39, 36.38], [-5.2, -6.86, 33.3], [-6.89, -8.01, 33.28], [-5.13, -8.82, 31.76], [-3.02, -7.44, 30.88], [-6.04, -7.44, 29.98], [-3.92, -6.06, 29.09], [-6.4, -9.63, 27.61], [-3.86, -7.99, 27.55]], "relaxed_positions_A": [[-6.05, -7.53, 6.66], [-4.54, -6.94, 7.64], [-6.05, -5.86, 8.49], [-4.54, -8.22, 9.1], [-6.05, -9.17, 9.98], [-4.54, -5.51, 10.86], [-6.05, -7.8, 11.39], [-4.54, -6.88, 12.29], [-6.05, -5.97, 13.19], [-4.54, -8.27, 13.67], [-6.05, -9.17, 14.58], [-4.54, -5.49, 15.48], [-6.05, -7.78, 15.97], [-4.54, -6.88, 16.87], [-6.05, -5.97, 17.78], [-4.54, -8.27, 18.26], [-6.05, -9.17, 19.17], [-4.54, -5.51, 20.06], [-6.05, -7.81, 20.6], [-4.54, -6.87, 21.49], [-6.06, -5.91, 22.33], [-4.55, -8.14, 22.98], [-6.05, -9.22, 23.8], [-4.54, -5.37, 24.69], [-6.05, -2.95, 6.66], [-4.54, -2.35, 7.64], [-6.05, -1.28, 8.49], [-4.54, -3.63, 9.1], [-6.05, -4.58, 9.98], [-4.54, -0.93, 10.86], [-6.05, -3.21, 11.39], [-4.54, -2.29, 12.29], [-6.05, -1.39, 13.19], [-4.54, -3.68, 13.67], [-6.05, -4.59, 14.58], [-4.54, -0.9, 15.48], [-6.05, -3.2, 15.97], [-4.54, -2.29, 16.87], [-6.05, -1.39, 17.78], [-4.54, -3.68, 18.26], [-6.05, -4.59, 19.17], [-4.54, -0.93, 20.06], [-6.05, -3.23, 20.6], [-4.54, -2.28, 21.49], [-6.06, -1.32, 22.34], [-4.54, -3.55, 23.01], [-6.05, -4.65, 23.8], [-4.54, -0.74, 24.72], [-3.03, -7.53, 6.66], [-7.57, -6.94, 7.64], [-3.03, -5.86, 8.49], [-7.57, -8.22, 9.1], [-3.03, -9.17, 9.98], [-1.51, -5.51, 10.86], [-3.03, -7.8, 11.39], [-1.51, -6.88, 12.29], [-3.03, -5.97, 13.19], [-7.57, -8.27, 13.67], [-3.03, -9.17, 14.58], [-1.51, -5.49, 15.48], [-3.03, -7.78, 15.97], [-1.51, -6.88, 16.87], [-3.03, -5.97, 17.78], [-7.57, -8.27, 18.26], [-3.03, -9.17, 19.17], [-1.51, -5.51, 20.05], [-3.03, -7.81, 20.6], [-1.52, -6.87, 21.48], [-3.02, -5.91, 22.33], [-7.57, -8.13, 22.99], [-3.04, -9.22, 23.8], [-1.51, -5.25, 24.78], [-3.03, -2.95, 6.66], [-1.51, -2.35, 7.64], [-3.03, -1.28, 8.49], [-1.51, -3.63, 9.1], [-3.03, -4.58, 9.98], [-1.51, -0.93, 10.86], [-3.03, -3.21, 11.39], [-1.51, -2.29, 12.29], [-3.03, -1.39, 13.19], [-1.51, -3.68, 13.67], [-3.03, -4.59, 14.58], [-1.51, -0.9, 15.48], [-3.03, -3.2, 15.97], [-1.51, -2.29, 16.87], [-3.03, -1.39, 17.78], [-1.51, -3.68, 18.26], [-3.03, -4.59, 19.17], [-1.51, -0.93, 20.06], [-3.03, -3.23, 20.61], [-1.51, -2.29, 21.48], [-3.02, -1.32, 22.34], [-1.51, -3.56, 22.98], [-3.02, -4.64, 23.81], [-1.51, -0.68, 24.78], [-6.05, -12.12, 6.66], [-4.54, -11.52, 7.64], [-6.05, -10.45, 8.49], [-4.54, -12.81, 9.1], [-6.05, -13.76, 9.98], [-4.54, -10.1, 10.86], [-6.05, -12.38, 11.39], [-4.54, -11.47, 12.29], [-6.05, -10.56, 13.19], [-4.54, -12.85, 13.67], [-3.03, 0.0, 14.58], [-4.54, -10.08, 15.48], [-6.05, -12.37, 15.97], [-4.54, -11.47, 16.87], [-6.05, -10.56, 17.78], [-4.54, -12.85, 18.26], [-3.03, 0.0, 19.17], [-4.54, -10.1, 20.06], [-6.06, -12.4, 20.6], [-4.54, -11.46, 21.48], [-6.05, -10.49, 22.33], [-4.54, -12.73, 22.98], [-3.03, -0.06, 23.81], [-4.54, -9.89, 24.75], [-3.03, -12.12, 6.66], [-7.57, -11.52, 7.64], [-3.03, -10.45, 8.49], [-7.57, -12.81, 9.1], [-3.03, -13.76, 9.98], [-7.57, -10.1, 10.86], [-3.03, -12.38, 11.39], [-7.57, -11.47, 12.29], [-3.03, -10.56, 13.19], [-7.57, -12.85, 13.67], [0.0, 0.0, 14.58], [-7.57, -10.08, 15.48], [-3.03, -12.37, 15.97], [-7.57, -11.47, 16.87], [-3.03, -10.56, 17.78], [-7.57, -12.85, 18.26], [0.0, 0.0, 19.17], [-7.57, -10.1, 20.06], [-3.03, -12.4, 20.6], [-7.57, -11.46, 21.49], [-3.03, -10.5, 22.33], [-7.57, -12.72, 23.0], [-6.06, -0.05, 23.81], [-7.58, -9.89, 24.72], [-5.68, -11.13, 50.94], [-3.14, -9.5, 50.94], [-7.44, -10.32, 49.42], [-3.5, -11.69, 48.54], [-2.29, -8.94, 47.63], [-4.41, -10.31, 46.76], [-2.66, -11.11, 45.24], [-4.34, -12.26, 45.22], [-2.42, -8.99, 42.13], [-4.1, -10.14, 42.12], [-8.4, -10.94, 40.59], [-4.47, -12.32, 39.71], [-3.26, -9.56, 38.8], [-5.38, -10.94, 37.92], [-3.62, -11.74, 36.4], [-7.12, -10.14, 36.38], [-3.39, -9.61, 33.29], [-5.07, -10.76, 33.28], [-3.31, -11.57, 31.76], [-7.25, -10.19, 30.89], [-4.22, -10.19, 29.97], [-2.11, -8.82, 29.1], [-4.58, -12.38, 27.56], [-8.1, -10.76, 27.6], [-0.84, -0.12, 50.94], [-7.38, -12.25, 50.94], [-5.62, -13.07, 49.42], [-4.71, -0.68, 48.54], [-6.53, -11.69, 47.63], [-8.65, -13.07, 46.76], [-3.87, -0.11, 45.24], [-5.55, -1.25, 45.22], [-6.66, -11.74, 42.13], [-8.34, -12.89, 42.12], [-6.59, -13.69, 40.59], [-5.68, -1.31, 39.71], [-7.49, -12.32, 38.8], [-3.56, -13.69, 37.92], [-4.83, -0.73, 36.4], [-5.3, -12.89, 36.38], [-7.62, -12.36, 33.29], [-3.25, -13.52, 33.28], [-4.52, -0.56, 31.76], [-5.43, -12.94, 30.89], [-8.46, -12.94, 29.97], [-6.34, -11.56, 29.1], [-5.79, -1.37, 27.59], [-6.28, -13.5, 27.57], [-5.07, -2.88, 50.94], [-2.54, -1.24, 50.94], [-0.78, -2.06, 49.42], [-2.9, -3.44, 48.54], [-1.69, -0.69, 47.63], [-3.8, -2.06, 46.76], [-2.05, -2.86, 45.24], [-3.73, -4.01, 45.22], [-1.81, -0.73, 42.13], [-3.5, -1.88, 42.12], [-1.74, -2.68, 40.59], [-3.86, -4.06, 39.71], [-2.65, -1.31, 38.8], [-4.77, -2.69, 37.92], [-3.02, -3.49, 36.4], [-0.46, -1.88, 36.38], [-2.78, -1.36, 33.29], [-4.46, -2.51, 33.28], [-2.71, -3.31, 31.76], [-0.6, -1.93, 30.89], [-3.62, -1.93, 29.97], [-1.5, -0.56, 29.09], [-3.98, -4.12, 27.57], [-1.43, -2.5, 27.56], [-3.26, -5.63, 50.94], [-6.78, -4.0, 50.94], [-5.02, -4.81, 49.42], [-7.13, -6.19, 48.54], [-5.92, -3.44, 47.63], [-1.99, -4.81, 46.76], [-6.29, -5.61, 45.24], [-1.92, -6.76, 45.22], [-6.05, -3.48, 42.13], [-1.68, -4.63, 42.12], [-5.98, -5.43, 40.59], [-2.05, -6.81, 39.71], [-6.89, -4.06, 38.8], [-2.95, -5.44, 37.92], [-7.25, -6.24, 36.4], [-4.7, -4.63, 36.38], [-0.96, -4.11, 33.29], [-2.65, -5.26, 33.28], [-6.95, -6.06, 31.76], [-4.82, -4.69, 30.89], [-1.8, -4.68, 29.97], [-5.74, -3.31, 29.1], [-2.15, -6.88, 27.58], [-5.68, -5.25, 27.6], [-7.5, -8.38, 50.94], [-4.96, -6.75, 50.94], [-3.2, -7.56, 49.42], [-5.32, -8.94, 48.54], [-4.11, -6.19, 47.63], [-6.23, -7.56, 46.76], [-4.47, -8.36, 45.24], [-6.15, -9.51, 45.22], [-4.24, -6.23, 42.13], [-5.92, -7.38, 42.12], [-4.16, -8.19, 40.59], [-6.28, -9.57, 39.71], [-5.07, -6.81, 38.8], [-7.19, -8.19, 37.92], [-5.44, -8.99, 36.4], [-2.88, -7.38, 36.38], [-5.2, -6.86, 33.29], [-6.88, -8.01, 33.28], [-5.13, -8.81, 31.76], [-3.02, -7.44, 30.89], [-6.04, -7.44, 29.97], [-3.92, -6.06, 29.09], [-6.4, -9.63, 27.59], [-3.86, -8.0, 27.55]], "largest_force_eV_per_A": 0.066}, "run_times": ["structure search with the learned potential PET-MAD and D3 (264 atoms): 575 s on 16 vCPUs (AMD EPYC).", "r²SCAN+rVV10 potentials and edges of a bulk crystal in our DFT code, 2 runs (6 to 8 atoms): 3 to 4 s each on 16 vCPUs (AMD EPYC).", "HSE06 band edges of a bulk crystal in our DFT code, 2 runs (6 to 8 atoms): 5 to 6 s each on 16 vCPUs (AMD EPYC, Intel Xeon).", "r²SCAN+rVV10 relaxation of a slab in our DFT code, 3 runs (120 to 264 atoms): 107 to 1,510 s each on 16 vCPUs (AMD EPYC, Intel Xeon).", "r²SCAN+rVV10 single point of a slab in our DFT code, 3 runs (120 to 264 atoms): 70 to 296 s each on 16 vCPUs (AMD EPYC)."]}